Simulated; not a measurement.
{"material": "Pm-3m NdCd(100) on P4/nmm SnO(001)", "family": "metals on semiconductors and insulators", "design": {"substrate": "SnO", "film": "NdCd", "fit": 1}, "method": "One abrupt interface between two stoichiometric slabs in vacuum, at 0 K, with the film strained to the substrate. Indices are on the axes of each space group's standard setting. Each crystal was relaxed beforehand in r²SCAN+rVV10 in VASP. The learned potential PET-MAD ranked its faces and endings, and with D3 chose the arrangement, and but for magnetic metals and some other magnets set the film's thinning and inner displacements and each slab's far face, which DFT holds as they are. r²SCAN+rVV10 in our DFT code (PAW, 480 eV, dipole correction) relaxed up to 6 Å on each side of the interface, and the same atoms of each slab alone, for up to three pairs of endings. The values are those of the pair with the highest work of separation less the cost of its two cuts, which is the potential's less what the bare slabs gain in DFT. Band edges are those of the unstrained bulk crystals in HSE06, plus any spin–orbit shift from r²SCAN in VASP, lined up by the atoms' potentials in each slab's middle, and followed to the interface along any field there.", "check_against_measurements": {"summary": "The barriers were compared with published measurements on 249 pairs, whatever face was measured and with a pair's two barriers related by its measured gap, and were 0.45 eV off for electrons and 0.53 for holes (root mean square), with the largest misses on wide gaps. Their differences between two substrates under one metal beat predicting none, though for electrons only narrowly without the gaps of over 5 eV, but those between two metals on one substrate didn't: they were 0.44 eV off against 0.38, though 70% of those measured at 0.2 eV or more had the right sign. The works were compared with those of 62 pairs, mostly from liquid drops on ceramics or glass and then raised by 28% (the median by which the solid metals' calculated surface energies exceed their liquids' measured surface tensions), and were 0.76 J/m² too high on average, most of all on nitrides, SiC and diamond, and their differences were worse than predicting none (1.04 against 0.54 J/m²). The dipole is unchecked. Where two metals' barriers were calculated to differ by 0.65 eV or more, the measured difference was typically a third of that, so a ranking of metals is the calculation's, and may not hold in real contacts. The 25 electron barriers that were calculated at 0.6 eV or less, with 1.5 eV or more for holes, were 0.5 eV too low on average. About a fifth of the library was added after this comparison: most of its magnets, ordered alloys and semimetals, every crystal of over 24 atoms, and those with Pr, Nd or a noble gas. Eleven electron barriers with those metals, seven of them Cr's, were then 0.77 eV off, or 0.43 without Cr on BN, which was 2.2 eV too low. Three more were stopped unfinished.", "properties": {"electron barrier": {"bar": "missed, with an error in a change of substrate of 0.63 eV, against a bar of 0.40 and 1.31 for predicting no change", "least_change_taken_as_resolved": "0.65 eV"}, "hole barrier": {"bar": "missed, with an error in a change of substrate of 0.80 eV, against a bar of 0.40 and 1.71 for predicting no change", "least_change_taken_as_resolved": "0.8 eV"}}, "failed": {"a barrier's change between two metals on one substrate": "an error of 0.44 eV, against a bar of 0.40 and 0.38 for predicting no change", "work of separation": "an error in a change of 1.04 J/m², against a bar of 0.45 and 0.54 for predicting no change"}}, "known_limit": "Against measurements of liquid metals on crystals with a gap, this method's works of separation did worse than predicting no change. They are those of ideal, clean faces, and can be many times the measured ones, above all on diamond, SiC and nitrides.", "warnings": ["The 4f electrons of Nd are held in the core, as for a trivalent atom, by pslibrary's PAW files with an added f projector that was set by agreement with VASP.", "Nothing tests how far the two crystals would react in time, or whether this interface could be grown. Other faces, endings or oxygen contents can give very different values."], "caution": "Some of these results are doubtful; see the notes after them.", "substrate": {"formula": "SnO", "space_group": "P4/nmm", "lattice_lengths_A": [3.797, 3.797, 4.771], "face": "(001)", "cells_in_the_ending": 1, "outer_planes_before_relaxing": "Sn, O₂ at 1.2 Å, Sn at 2.3 Å", "on_the_relaxed_bare_face": "each element's outermost atom lies at a depth of 0.0 Å for Sn and 1.2 Å for O", "hse06_gap_eV": 0.24, "r2scan_rvv10_gap_without_spin_orbit_coupling_eV": -0.01, "spin_orbit_coupling_included": true, "bare_ionisation_energy_eV": 4.36, "bare_electron_affinity_eV": 4.12}, "film": {"formula": "NdCd", "space_group": "Pm-3m", "lattice_lengths_A": [3.823, 3.823, 3.823], "face": "(100)", "cells_in_the_ending": 1, "outer_planes_before_relaxing": "Nd, Cd at 1.9 Å", "on_the_relaxed_bare_face": "each element's outermost atom lies at a depth of 0.0 Å for Nd and 1.8 Å for Cd", "note": "The lattice lengths are the unstrained crystal's, and the bare levels the strained film's.", "bare_work_function_eV": 2.94}, "fit": "1 cell of NdCd(100) on 1 of SnO(001), with [001] along [100], in 14.4 Å² and 28 atoms; the film is strained by −0.7% and −0.7% in the plane and +1.3% along its normal", "values": {"electron_barrier_eV": -0.06, "hole_barrier_eV": 0.3, "work_of_separation_J_per_m2": 0.9, "shortest_distance_across_A": 3.52, "interface_dipole_eV": -1.12}, "standard_errors": {"electron_barrier_eV": 0.2, "hole_barrier_eV": 0.2, "interface_dipole_eV": 0.2}, "definitions": {"electron_barrier_eV": "The substrate's conduction edge less the Fermi level.", "hole_barrier_eV": "The Fermi level less the substrate's valence edge.", "work_of_separation_J_per_m2": "The energy to part the interface into two relaxed slabs, with the film still strained.", "shortest_distance_across_A": "The shortest distance between an atom of the substrate and one of the film.", "interface_dipole_eV": "How far joining raises the film's levels against the substrate's, from where a common vacuum level puts them.", "standard_errors": "Rough allowances for tied endings, a field in a slab, charge in r²SCAN's bands or a semimetal's gap on the k-mesh. They aren't statistical, and leave out the method's own error."}, "search": ["the learned potential PET-MAD, with D3's dispersion, relaxed 32 placings of 2 pairs of endings, and has a work of separation of 1.18 J/m² for this one", "SnO ends, before relaxing and in one cell of its face, in Sn, O₂ at 1.2 Å, Sn at 2.3 Å", "NdCd ends, before relaxing and in one cell of its face, in Nd, Cd at 1.9 Å", "the potential has no spin, and was given La in place of Nd"], "other_endings": ["in the same DFT with NdCd ending in Cd, Nd at 1.9 Å, which ranks 0.12 J/m² behind: electron barrier −0.15 eV, hole barrier 0.39 eV, dipole +0.04 eV and work of separation 0.79 J/m², with a bare work function of 4.01 eV for NdCd and Cd–Sn nearest across (its joined cell's furthest atom, of Cd, moved 0.22 Å; less sure, for charge in r²SCAN's own bands and a negative barrier)"], "bonding": "shortest distance across 3.52 Å (Nd–Sn, the film's atom first); contacts within 1.17 times their covalent radii and 0.7 Å of both atoms' shortest: Nd–Sn 27.7 per nm² at 3.52–3.60 Å", "structure": {"cell_A": [[3.797, 0.0, 0.0], [0.0, 3.797, 0.0], [0.0, 0.0, 51.2]], "symbols": "Sn O O Sn Sn O O Sn Sn O O Sn Sn O O Sn Sn O O Sn Cd Nd Cd Nd Cd Nd Cd Nd", "substrate_atoms": 20, "positions_from_the_learned_potential_A": [[3.79, 1.9, 6.71], [3.79, 0.0, 7.88], [1.89, 1.9, 7.88], [1.89, 0.0, 9.03], [0.0, 1.9, 11.62], [0.0, 0.0, 12.77], [1.9, 1.9, 12.77], [1.9, 0.0, 13.92], [0.0, 1.9, 16.39], [0.0, 0.0, 17.54], [1.9, 1.9, 17.54], [1.9, 0.0, 18.69], [0.0, 1.9, 21.16], [0.0, 0.0, 22.31], [1.9, 1.9, 22.31], [1.9, 0.0, 23.46], [0.0, 1.88, 25.93], [0.0, 3.79, 27.1], [1.9, 1.89, 27.09], [1.9, 3.78, 28.27], [1.91, 3.75, 44.49], [0.01, 1.85, 42.55], [1.91, 3.75, 40.51], [0.0, 1.85, 38.46], [1.9, 3.75, 36.52], [3.8, 1.85, 34.49], [1.9, 3.75, 32.51], [3.79, 1.86, 30.48]], "relaxed_positions_A": [[3.79, 1.9, 6.71], [3.79, 0.0, 7.88], [1.89, 1.9, 7.88], [1.89, 0.0, 9.03], [0.0, 1.9, 11.62], [0.0, 0.0, 12.77], [1.9, 1.9, 12.77], [1.9, 0.0, 13.92], [0.0, 1.9, 16.39], [0.0, 0.0, 17.54], [1.9, 1.9, 17.54], [1.9, 0.0, 18.69], [0.0, 1.9, 21.16], [0.0, 0.0, 22.31], [1.9, 1.9, 22.31], [1.9, 0.0, 23.46], [0.0, 1.9, 25.89], [0.0, 3.8, 27.06], [1.9, 1.9, 27.06], [1.9, 3.79, 28.22], [1.9, 3.73, 44.45], [-0.0, 1.83, 42.52], [1.9, 3.74, 40.47], [-0.01, 1.84, 38.42], [1.89, 3.74, 36.49], [3.79, 1.84, 34.54], [1.89, 3.74, 32.57], [3.78, 1.83, 30.56]], "largest_force_eV_per_A": 0.038}, "notes_on_the_results": {"warnings": ["r²SCAN all but closes SnO's gap, so its edges are less sure.", "The Fermi level has reached r²SCAN's own conduction band, whose carriers hold it back, so the barriers are less sure. The edges are read just behind the relaxed atoms.", "A negative barrier's size isn't reliable, since the edges were corrected after the charge had settled, and the k-mesh misses the band's extremum. It means that there is little or no barrier, and that the other is about the gap."]}, "run_times": ["structure search with the learned potential PET-MAD and D3 (28 atoms): 59 s on 16 vCPUs (AMD EPYC).", "r²SCAN+rVV10 potentials and edges of a bulk crystal in our DFT code (4 atoms): 7 s on 16 vCPUs (Intel Xeon).", "HSE06 band edges of a bulk crystal in our DFT code (4 atoms): 8 s on 16 vCPUs (AMD EPYC).", "r²SCAN+rVV10 relaxation of a slab in our DFT code, 4 runs (8 to 28 atoms): 15 to 90 s each on 16 vCPUs (AMD EPYC).", "r²SCAN+rVV10 single point of a slab in our DFT code, 4 runs (8 to 28 atoms): 8 to 67 s each on 16 vCPUs (AMD EPYC).", "r²SCAN+rVV10 relaxation of a slab in our DFT code (28 atoms): 167 s on 16 vCPUs (AMD EPYC).", "r²SCAN+rVV10 single point of a slab in our DFT code (28 atoms): 143 s on 16 vCPUs (AMD EPYC)."]}